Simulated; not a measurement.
{"formula": "GdCrS3", "space_group": "Pnma", "property": "effective masses", "method": {"name": "r²SCAN without spin–orbit coupling or phonons, as the bare bands' conductivity masses, averaged over each edge's carriers at 300 K", "program": "The DFT code and BoltzTraP2 26.3.1", "known_error": "We have no test on magnets, whose masses depend strongly on the functional."}, "notes": ["A carrier's mass is the harmonic mean over directions.", "The distance to the next band is the least at one k-point, among the states within 0.1 eV of the edge.", "Spin–orbit coupling on its heavy atoms can change the masses markedly.", "The moments are held in their order, which a real crystal may have lost at 300 K. Another order, even of nearly the same energy, can halve or double a heavy mass.", "The remaining notes are on the crystal's structure and ground state.", "r²SCAN can choose the wrong magnetic order, or give one to a crystal that really has none."], "caution": "The crystal's structure or ground state is in some doubt; see the notes after the results.", "structure": {"cell": {"a": 7.646, "b": 3.728, "c": 12.942}, "sites": [["Gd", "4c", 0.0906, 0.25, 0.1715], ["Cr", "4c", 0.3444, 0.25, 0.9495], ["S", "4c", 0.1932, 0.25, 0.7894], ["S", "4c", 0.3403, 0.25, 0.5069], ["S", "4c", 0.4844, 0.25, 0.1122]], "relaxed_in": "r²SCAN", "starting_structure": "a guess, made by putting other elements into another crystal's structure, and relaxing or resizing it with learned potentials"}, "values": {"electron_mass_mₑ": 0.56, "electron_masses_by_direction_mₑ": {"along b": 0.4, "along a": 0.63, "along c": 0.8}, "electron_density_of_states_mass_mₑ": 0.56, "effective_density_of_conduction_states_at_300_K_per_cm3": 1.1e+19, "conduction_bottom_at": "Γ", "distance_to_the_next_conduction_band_of_its_spin_eV": 0.38, "hole_mass_mₑ": 0.58, "hole_masses_by_direction_mₑ": {"along b": 0.35, "along a": 0.5, "along c": 2.7}, "hole_density_of_states_mass_mₑ": 0.68, "effective_density_of_valence_states_at_300_K_per_cm3": 1.4e+19, "valence_top_at": "Γ", "distance_to_the_next_valence_band_of_its_spin_eV": 0.07}, "ground_state": {"method": "r²SCAN", "program": "dft", "energy_above_hull_meV_per_atom": 11, "magnetic_order": "antiferromagnetic", "kind_of_order_is_decided_in_this_method": false}, "notes_on_the_results": {"notes": ["The remaining notes are on the crystal's structure and ground state.", "The magnetic order is undecided, since the lowest states are too close to rank with confidence.", "Against the structure on which the magnetic orders were first compared, the lowest one's relaxation strains the crystal by up to 2.8% and shifts atoms by up to 0.11 Å.", "Without a U, the gap in r²SCAN of a compound with moments on an open d shell can be several times too narrow."]}, "run_times": {"this_property": ["r²SCAN single point with band energies, 6 runs (20 atoms, 112 k-points, spin-polarised): from 48 s (bands at 40 k-points) to 11 min (bands at 320 k-points) on 16 vCPUs, summing to 19 min.", "BoltzTraP2, band interpolation and Boltzmann transport (20 atoms, 8 bands, 331 irreducible k-points): 8 s on 4 vCPUs (AMD EPYC).", "Together these used 5.1 vCPU-hours."]}}